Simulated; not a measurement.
{"formula": "Ir2Al9", "space_group": "P2_1/c", "property": "orbital make-up of the electronic states", "method": {"name": "r²SCAN, with Löwdin's projections of the states", "program": "our DFT code", "known_error": "In our tests on 61 crystals, our DFT code and VASP agreed within 0.05 eV on a centre and 1 point on a share nine times in ten, but another choice of orbitals often changes a share by 10 to 60% of itself, and typically moves a centre by 0.1 eV, or by 0.3 for an early metal's d and 0.7 for a metal's p."}, "notes": ["Our DFT code projects the states on free atoms' orbitals, made orthogonal by Löwdin's method, and our own script averages over energy, so counts and shares are approximate.", "A shell's centre is the mean energy of the middle 80% of its filled states, over all its element's atoms, and its marks are the means around their 10% and 90% points. Its count includes its share of the bonds, so a formally empty shell has one too.", "Energies are from the Fermi level, and states are counted down to −12 eV, or −17 for Al 3p. A shell may have gaps between its marks, so its centre is a mean and needn't be a level. Weight in a distant band can pull a mark far out, and the centre too.", "Densities of states are of both spins, and are converged to about 5%, except beside narrow peaks and in dips. Those at the Fermi level are averaged over about 0.1 eV, so beside a steep edge they take in its tail.", "The rest of the states lies in shells that aren't named, such as most elements' outer s, or in no orbital, as between the atoms. Most metals' empty p shells aren't projected on, so their neighbours' counts and shares take in part of that weight.", "These states are calculated without spin–orbit coupling, which would split Ir 5d."], "structure": {"cell": {"a": 6.356, "b": 6.434, "c": 8.709, "beta": 95.09}, "sites": [["Ir", "4e", 0.2637, 0.1233, 0.8312], ["Al", "2a", 0, 0, 0], ["Al", "4e", 0.0984, 0.714, 0.2258], ["Al", "4e", 0.2142, 0.1045, 0.5393], ["Al", "4e", 0.3879, 0.6933, 0.4983], ["Al", "4e", 0.4023, 0.0198, 0.2719]], "relaxed_in": "r²SCAN", "starting_structure": "a guess, made by putting other elements into another crystal's structure, and relaxing or resizing it with learned potentials"}, "values": {"filled_shells": {"Ir 5d": {"electrons_per_atom": 8.2, "centre_eV": -3.91, "lower_mark_eV": -5.7, "upper_mark_eV": -1.9}, "Al 3p": {"electrons_per_atom": 2.1, "centre_eV": -4.16, "lower_mark_eV": -8.5, "upper_mark_eV": -0.9}}, "states_at_the_fermi_level_per_eV_per_atom": 0.2, "mean_states_per_eV_per_atom_in_ranges_from_the_fermi_level": {"−1.5 to 0 eV": 0.33, "−0.3 to 0 eV": 0.22, "0 to 0.3 eV": 0.16, "0 to 1.5 eV": 0.23}, "shares_at_the_fermi_level_percent": {"Al 3p": 64, "Ir 5d": 13, "the rest": 22}, "states_at_the_fermi_level_per_eV_per_atom_of_its_element": {"Ir 5d": 0.15, "Al 3p": 0.16}}, "ground_state": {"method": "r²SCAN", "program": "our DFT code", "energy_above_hull_meV_per_atom": 0, "magnetic_order": "none"}, "notes_on_the_results": {"notes": ["Within 1.5 eV of the Fermi level the density of states, per eV and atom and averaged over about 0.1 eV, is highest (0.45) at the lower end of that range. Within 1.5 eV of the Fermi level it is lowest (0.15) at +0.25 eV.", "The remaining notes are on the crystal's structure and ground state.", "The crystal's relaxation began in space group Pc with 22 atoms in the primitive cell, and ended within 0.03 Å of the higher symmetry of space group P2_1/c."]}, "run_times": {"this_property": ["Our DFT code, r²SCAN single point with density of states (22 atoms, 144 k-points, 880-point k-mesh for the density of states): 80 s on 16 vCPUs (AMD EPYC)."]}}